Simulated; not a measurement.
{"material": "P6₃/mmc NiAs(10-10) on F-43m GaAs(110)", "family": "metals on semiconductors and insulators", "design": {"substrate": "GaAs", "film": "NiAs", "fit": 1}, "method": "One abrupt interface between two stoichiometric slabs in vacuum, at 0 K, with the film strained to the substrate. Indices are on the axes of each space group's standard setting. Each crystal was relaxed beforehand in r²SCAN+rVV10 in VASP. The learned potential PET-MAD ranked its faces and endings, and with D3 chose the arrangement, and but for magnetic metals and some other magnets set the film's thinning and inner displacements and each slab's far face, which DFT holds as they are. r²SCAN+rVV10 in our DFT code (PAW, 480 eV, dipole correction) relaxed up to 6 Å on each side of the interface, and the same atoms of each slab alone, for up to three pairs of endings. The values are those of the pair with the highest work of separation less the cost of its two cuts, which is the potential's less what the bare slabs gain in DFT. Band edges are those of the unstrained bulk crystals in HSE06, plus any spin–orbit shift from r²SCAN in VASP, lined up by the atoms' potentials in each slab's middle, and followed to the interface along any field there.", "check_against_measurements": {"summary": "The barriers were compared with published measurements on 249 pairs, whatever face was measured and with a pair's two barriers related by its measured gap, and were 0.45 eV off for electrons and 0.53 for holes (root mean square), with the largest misses on wide gaps. Their differences between two substrates under one metal beat predicting none, though for electrons only narrowly without the gaps of over 5 eV, but those between two metals on one substrate didn't: they were 0.44 eV off against 0.38, though 70% of those measured at 0.2 eV or more had the right sign. The works were compared with those of 62 pairs, mostly from liquid drops on ceramics or glass and then raised by 28% (the median by which the solid metals' calculated surface energies exceed their liquids' measured surface tensions), and were 0.76 J/m² too high on average, most of all on nitrides, SiC and diamond, and their differences were worse than predicting none (1.04 against 0.54 J/m²). The dipole is unchecked. Where two metals' barriers were calculated to differ by 0.65 eV or more, the measured difference was typically a third of that, so a ranking of metals is the calculation's, and may not hold in real contacts. The 25 electron barriers that were calculated at 0.6 eV or less, with 1.5 eV or more for holes, were 0.5 eV too low on average. About a fifth of the library was added after this comparison: most of its magnets, ordered alloys and semimetals, every crystal of over 24 atoms, and those with Pr, Nd or a noble gas. Eleven electron barriers with those metals, seven of them Cr's, were then 0.77 eV off, or 0.43 without Cr on BN, which was 2.2 eV too low. Three more were stopped unfinished.", "properties": {"electron barrier": {"bar": "missed, with an error in a change of substrate of 0.63 eV, against a bar of 0.40 and 1.31 for predicting no change", "least_change_taken_as_resolved": "0.65 eV"}, "hole barrier": {"bar": "missed, with an error in a change of substrate of 0.80 eV, against a bar of 0.40 and 1.71 for predicting no change", "least_change_taken_as_resolved": "0.8 eV"}}, "failed": {"a barrier's change between two metals on one substrate": "an error of 0.44 eV, against a bar of 0.40 and 0.38 for predicting no change", "work of separation": "an error in a change of 1.04 J/m², against a bar of 0.45 and 0.54 for predicting no change"}}, "known_limit": "Against measurements of liquid metals on crystals with a gap, this method's works of separation did worse than predicting no change. They are those of ideal, clean faces, and can be many times the measured ones, above all on diamond, SiC and nitrides. Our DFT code often warns that a k-mesh, which is shifted off Γ, lacks the crystal's symmetry. For 107 bulk crystals with that warning, the HSE06 gaps were within 0.1 eV of VASP's. Its effect on the slabs is untested.", "warnings": ["Nothing tests how far the two crystals would react in time, or whether this interface could be grown. Other faces, endings or oxygen contents can give very different values."], "substrate": {"formula": "GaAs", "space_group": "F-43m", "lattice_lengths_A": [5.65, 5.65, 5.65], "face": "(110)", "cells_in_the_ending": 1, "outer_planes_before_relaxing": "GaAs, GaAs at 2.0 Å", "on_the_relaxed_bare_face": "each element's outermost atom lies at a depth of 0.0 Å for As and 0.7 Å for Ga", "hse06_gap_eV": 1.31, "r2scan_rvv10_gap_without_spin_orbit_coupling_eV": 1.02, "spin_orbit_coupling_included": true, "bare_ionisation_energy_eV": 5.17, "bare_electron_affinity_eV": 3.86}, "film": {"formula": "NiAs", "space_group": "P6_3/mmc", "lattice_lengths_A": [3.593, 3.593, 4.999], "face": "(10-10)", "cells_in_the_ending": 1, "outer_planes_before_relaxing": "As, Ni₂ at 1.0 Å, As at 2.1 Å", "on_the_relaxed_bare_face": "each element's outermost atom lies at a depth of 0.0 Å for As and 1.1 Å for Ni", "note": "The lattice lengths are the unstrained crystal's, and the bare levels the strained film's.", "bare_work_function_eV": 4.94}, "fit": "4 cells of NiAs(10-10) on 3 of GaAs(110), with [1-210] along [1-1-2], in 67.7 Å² and 136 atoms; the film is strained by −2.1% and −3.7% in the plane and +3.2% along its normal", "values": {"electron_barrier_eV": 0.79, "hole_barrier_eV": 0.52, "work_of_separation_J_per_m2": 0.79, "shortest_distance_across_A": 2.41, "interface_dipole_eV": 0.29}, "standard_errors": {}, "definitions": {"electron_barrier_eV": "The substrate's conduction edge less the Fermi level.", "hole_barrier_eV": "The Fermi level less the substrate's valence edge.", "work_of_separation_J_per_m2": "The energy to part the interface into two relaxed slabs, with the film still strained.", "shortest_distance_across_A": "The shortest distance between an atom of the substrate and one of the film.", "interface_dipole_eV": "How far joining raises the film's levels against the substrate's, from where a common vacuum level puts them."}, "search": ["the learned potential PET-MAD, with D3's dispersion, relaxed 32 placings, and has a work of separation of 0.90 J/m² for this one", "GaAs ends, before relaxing and in one cell of its face, in GaAs, GaAs at 2.0 Å", "NiAs ends, before relaxing and in one cell of its face, in As, Ni₂ at 1.0 Å, As at 2.1 Å"], "other_endings": [], "bonding": "shortest distance across 2.41 Å (As–Ga, the film's atom first); contacts within 1.17 times their covalent radii and 0.7 Å of both atoms' shortest: As–Ga 3.0 per nm² at 2.41–2.46 Å, As–As 3.0 per nm² at 2.44 Å, Ni–As 1.5 per nm² at 2.49 Å, Ni–Ga 3.0 per nm² at 2.51–2.71 Å", "structure": {"cell_A": [[3.995, 5.65, 0.0], [-7.99, 5.65, 0.0], [0.0, 0.0, 50.4]], "symbols": "Ga As Ga As Ga As Ga As Ga As Ga As Ga As Ga As Ga As Ga As Ga As Ga As Ga As Ga As Ga As Ga As Ga As Ga As Ga As Ga As Ga As Ga As Ga As Ga As Ga As Ga As Ga As Ga As Ga As Ga As Ga As Ga As Ga As Ga As Ga As Ga As As Ni Ni As As Ni Ni As As Ni Ni As As Ni Ni As As Ni Ni As As Ni Ni As As Ni Ni As As Ni Ni As As Ni Ni As As Ni Ni As As Ni Ni As As Ni Ni As As Ni Ni As As Ni Ni As As Ni Ni As As Ni Ni As", "substrate_atoms": 72, "positions_from_the_learned_potential_A": [[-2.0, 8.07, 8.01], [-4.0, 6.88, 7.35], [-4.0, 5.66, 9.5], [-6.0, 4.25, 9.6], [-2.0, 8.46, 11.6], [-4.0, 7.04, 11.56], [-3.99, 5.65, 13.58], [-5.99, 4.24, 13.58], [-2.0, 8.47, 15.58], [-3.99, 7.06, 15.58], [-3.99, 5.65, 17.57], [-5.99, 4.24, 17.57], [-2.0, 8.47, 19.57], [-3.99, 7.06, 19.57], [-3.99, 5.65, 21.57], [-5.99, 4.24, 21.57], [-2.0, 8.47, 23.56], [-3.99, 7.06, 23.56], [-4.02, 5.68, 25.64], [-1.99, 9.85, 25.65], [-2.05, 8.45, 27.72], [-4.03, 7.02, 27.75], [-4.12, 5.82, 30.03], [-1.96, 9.77, 29.84], [-6.0, 8.07, 8.01], [-0.01, 1.23, 7.35], [-0.0, 0.01, 9.5], [1.99, 4.25, 9.6], [-5.99, 8.46, 11.6], [-0.0, 1.39, 11.56], [-7.99, 5.65, 13.58], [2.0, 4.24, 13.58], [2.0, 2.82, 15.58], [0.0, 1.41, 15.58], [0.0, 0.0, 17.57], [2.0, 4.24, 17.57], [2.0, 2.82, 19.57], [0.0, 1.41, 19.57], [-7.99, 5.65, 21.57], [2.0, 4.24, 21.57], [2.0, 2.82, 23.56], [0.0, 1.41, 23.56], [-7.94, 5.64, 25.51], [2.02, 4.28, 25.52], [-5.89, 8.52, 27.49], [0.06, 1.54, 27.39], [-7.74, 5.71, 29.21], [2.13, 4.43, 29.38], [-2.0, 2.42, 8.01], [-0.01, 6.88, 7.35], [-0.0, 5.66, 9.5], [-2.0, 4.25, 9.6], [-2.0, 2.81, 11.6], [-0.0, 7.04, 11.56], [0.0, 5.65, 13.58], [-2.0, 4.24, 13.58], [-2.0, 2.82, 15.58], [0.0, 7.06, 15.58], [0.0, 5.65, 17.57], [-2.0, 4.24, 17.57], [-2.0, 2.82, 19.57], [0.0, 7.06, 19.57], [0.0, 5.65, 21.57], [-2.0, 4.24, 21.57], [-2.0, 2.82, 23.56], [0.0, 7.06, 23.56], [-0.02, 5.61, 25.52], [-2.04, 4.24, 25.53], [-2.07, 2.71, 27.42], [-0.07, 7.0, 27.52], [-0.1, 5.5, 29.42], [-2.2, 4.23, 29.27], [-1.84, 9.18, 43.05], [-5.81, 5.63, 41.92], [-3.87, 4.26, 41.92], [-1.85, 4.94, 41.0], [-4.84, 4.95, 39.91], [-4.85, 7.07, 38.86], [-2.84, 5.65, 38.86], [-2.84, 3.53, 37.75], [-1.85, 9.18, 36.77], [-5.82, 5.65, 35.64], [-3.86, 4.24, 35.71], [-1.96, 5.03, 34.63], [-4.91, 4.97, 33.47], [-2.85, 9.93, 32.18], [-0.84, 8.51, 32.49], [-2.65, 3.46, 31.52], [2.15, 6.36, 43.05], [-1.82, 2.81, 41.92], [0.13, 1.43, 41.92], [-5.84, 7.77, 41.0], [-0.85, 2.12, 39.91], [-0.85, 4.24, 38.86], [1.15, 2.83, 38.86], [-6.84, 6.36, 37.75], [2.15, 6.36, 36.77], [-1.85, 2.85, 35.69], [0.15, 1.4, 35.68], [-5.77, 7.72, 34.58], [-0.85, 2.11, 33.63], [1.15, 7.08, 32.66], [3.13, 5.6, 32.71], [-7.17, 6.57, 31.43], [-3.84, 6.36, 43.05], [-3.82, 8.46, 41.92], [-1.87, 7.08, 41.92], [0.15, 7.77, 41.0], [-2.84, 7.77, 39.91], [-2.85, 9.89, 38.86], [-0.84, 8.48, 38.86], [-0.85, 6.36, 37.75], [-3.84, 6.36, 36.77], [-3.83, 8.46, 35.64], [-1.85, 7.09, 35.69], [0.09, 7.82, 34.61], [-2.91, 7.81, 33.44], [-4.94, 6.97, 32.16], [-2.88, 5.66, 32.44], [-0.78, 6.36, 31.56], [0.15, 3.53, 43.05], [0.18, 5.63, 41.92], [2.13, 4.26, 41.92], [-3.84, 10.59, 41.0], [1.15, 4.95, 39.91], [1.15, 7.07, 38.86], [3.15, 5.65, 38.86], [-4.84, 9.18, 37.75], [0.15, 3.53, 36.77], [0.13, 5.66, 35.69], [2.16, 4.24, 35.69], [-3.74, 10.52, 34.57], [1.13, 4.97, 33.63], [-0.86, 4.28, 32.74], [1.15, 2.84, 32.7], [-5.0, 9.2, 31.48]], "relaxed_positions_A": [[-2.0, 8.07, 8.01], [-4.0, 6.88, 7.35], [-4.0, 5.66, 9.5], [-6.0, 4.25, 9.6], [-2.0, 8.46, 11.6], [-4.0, 7.04, 11.56], [-3.99, 5.65, 13.58], [-5.99, 4.24, 13.58], [-2.0, 8.47, 15.58], [-3.99, 7.06, 15.58], [-3.99, 5.65, 17.57], [-5.99, 4.24, 17.57], [-2.0, 8.47, 19.57], [-3.99, 7.06, 19.57], [-3.99, 5.65, 21.57], [-5.99, 4.24, 21.57], [-2.0, 8.47, 23.56], [-3.99, 7.06, 23.56], [-4.02, 5.68, 25.64], [-1.99, 9.84, 25.66], [-2.05, 8.45, 27.75], [-4.02, 7.01, 27.75], [-4.14, 5.88, 30.08], [-1.95, 9.77, 29.9], [-6.0, 8.07, 8.01], [-0.01, 1.23, 7.35], [-0.0, 0.01, 9.5], [1.99, 4.25, 9.6], [-5.99, 8.46, 11.6], [-0.0, 1.39, 11.56], [-7.99, 5.65, 13.58], [2.0, 4.24, 13.58], [2.0, 2.82, 15.58], [0.0, 1.41, 15.58], [0.0, 0.0, 17.57], [2.0, 4.24, 17.57], [2.0, 2.82, 19.57], [0.0, 1.41, 19.57], [-7.99, 5.65, 21.57], [2.0, 4.24, 21.57], [2.0, 2.82, 23.56], [0.0, 1.41, 23.56], [-7.94, 5.64, 25.52], [2.02, 4.28, 25.52], [-5.89, 8.52, 27.49], [0.06, 1.54, 27.39], [-7.76, 5.7, 29.22], [2.13, 4.41, 29.39], [-2.0, 2.42, 8.01], [-0.01, 6.88, 7.35], [-0.0, 5.66, 9.5], [-2.0, 4.25, 9.6], [-2.0, 2.81, 11.6], [-0.0, 7.04, 11.56], [0.0, 5.65, 13.58], [-2.0, 4.24, 13.58], [-2.0, 2.82, 15.58], [0.0, 7.06, 15.58], [0.0, 5.65, 17.57], [-2.0, 4.24, 17.57], [-2.0, 2.82, 19.57], [0.0, 7.06, 19.57], [0.0, 5.65, 21.57], [-2.0, 4.24, 21.57], [-2.0, 2.82, 23.56], [0.0, 7.06, 23.56], [-0.03, 5.62, 25.53], [-2.04, 4.24, 25.53], [-2.07, 2.72, 27.43], [-0.07, 7.0, 27.53], [-0.09, 5.49, 29.43], [-2.21, 4.29, 29.24], [-1.82, 9.18, 43.09], [-5.79, 5.63, 41.96], [-3.84, 4.25, 41.96], [-1.82, 4.94, 41.04], [-4.82, 4.94, 39.95], [-4.82, 7.06, 38.89], [-2.82, 5.65, 38.89], [-2.82, 3.53, 37.79], [-1.82, 9.18, 36.81], [-5.8, 5.63, 35.66], [-3.83, 4.24, 35.74], [-1.93, 5.01, 34.64], [-4.89, 4.97, 33.5], [-2.84, 9.93, 32.21], [-0.82, 8.52, 32.52], [-2.64, 3.45, 31.5], [2.17, 6.35, 43.09], [-1.8, 2.8, 41.96], [0.15, 1.43, 41.96], [-5.82, 7.77, 41.04], [-0.83, 2.12, 39.95], [-0.83, 4.24, 38.89], [1.18, 2.82, 38.89], [-6.82, 6.36, 37.79], [2.17, 6.36, 36.81], [-1.83, 2.84, 35.72], [0.18, 1.39, 35.7], [-5.74, 7.71, 34.61], [-0.84, 2.12, 33.63], [1.15, 7.08, 32.67], [3.14, 5.6, 32.71], [-7.15, 6.59, 31.44], [-3.82, 6.35, 43.09], [-3.8, 8.45, 41.96], [-1.85, 7.08, 41.96], [0.17, 7.77, 41.04], [-2.82, 7.77, 39.95], [-2.83, 9.89, 38.89], [-0.82, 8.47, 38.89], [-0.83, 6.36, 37.79], [-3.82, 6.36, 36.81], [-3.81, 8.46, 35.67], [-1.83, 7.08, 35.7], [0.11, 7.83, 34.63], [-2.89, 7.81, 33.46], [-4.94, 6.97, 32.19], [-2.88, 5.65, 32.46], [-0.79, 6.38, 31.56], [0.18, 3.53, 43.09], [0.2, 5.63, 41.96], [2.15, 4.25, 41.96], [-3.82, 10.59, 41.04], [1.17, 4.94, 39.95], [1.17, 7.06, 38.89], [3.17, 5.65, 38.89], [-4.82, 9.18, 37.79], [0.17, 3.53, 36.81], [0.16, 5.66, 35.71], [2.18, 4.23, 35.71], [-3.73, 10.52, 34.59], [1.13, 4.98, 33.64], [-0.84, 4.28, 32.72], [1.17, 2.84, 32.73], [-4.98, 9.18, 31.48]], "largest_force_eV_per_A": 0.038}, "run_times": ["structure search with the learned potential PET-MAD and D3 (136 atoms): 183 s on 16 vCPUs (Intel Xeon).", "r²SCAN+rVV10 potentials and edges of a bulk crystal in our DFT code (2 atoms): 9 s on 16 vCPUs (Intel Xeon).", "HSE06 band edges of a bulk crystal in our DFT code (2 atoms): 11 s on 16 vCPUs (Intel Xeon).", "r²SCAN+rVV10 relaxation of a slab in our DFT code, 3 runs (64 to 136 atoms): 45 to 492 s each on 16 vCPUs (Intel Xeon).", "r²SCAN+rVV10 single point of a slab in our DFT code (136 atoms): 350 s on 60 vCPUs (Intel Xeon).", "r²SCAN+rVV10 single point of a slab in our DFT code, 2 runs (64 to 72 atoms): 232 to 342 s each on 16 vCPUs (Intel Xeon)."]}